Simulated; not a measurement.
{"formula": "Pt2ZrGa", "space_group": "Fm-3m", "property": "orbital make-up of the electronic states", "method": {"name": "r²SCAN, with Löwdin's projections of the states", "program": "our DFT code", "known_error": "In our tests on 61 crystals, our DFT code and VASP agreed within 0.05 eV on a centre and 1 point on a share nine times in ten, but another choice of orbitals often changes a share by 10 to 60% of itself, and typically moves a centre by 0.1 eV, or by 0.3 for an early metal's d and 0.7 for a metal's p."}, "notes": ["Our DFT code projects the states on free atoms' orbitals, made orthogonal by Löwdin's method, and our own script averages over energy, so counts and shares are approximate.", "A shell's centre is the mean energy of the middle 80% of its filled states, over all its element's atoms, and its marks are the means around their 10% and 90% points. Its count includes its share of the bonds, so a formally empty shell has one too.", "Energies are from the Fermi level, and states are counted down to −12 eV, or −17 for Zr 4d, Ga 4s and Ga 4p. A shell may have gaps between its marks, so its centre is a mean and needn't be a level. Weight in a distant band can pull a mark far out, and the centre too.", "Densities of states are of both spins, and are converged to about 5%, except beside narrow peaks and in dips. Those at the Fermi level are averaged over about 0.1 eV, so beside a steep edge they take in its tail.", "The rest of the states lies in shells that aren't named, such as most elements' outer s, or in no orbital, as between the atoms. Most metals' empty p shells aren't projected on, so their neighbours' counts and shares take in part of that weight.", "These states are calculated without spin–orbit coupling, which would split Pt 5d."], "values": {"filled_shells": {"Pt 5d": {"electrons_per_atom": 9.0, "centre_eV": -3.82, "lower_mark_eV": -5.5, "upper_mark_eV": -1.8}, "Zr 4d": {"electrons_per_atom": 2.9, "centre_eV": -3.63, "lower_mark_eV": -6.5, "upper_mark_eV": -0.5}, "Ga 4s": {"electrons_per_atom": 1.2, "centre_eV": -7.36, "lower_mark_eV": -9.3, "upper_mark_eV": -1.8}, "Ga 4p": {"electrons_per_atom": 2.4, "centre_eV": -4.14, "lower_mark_eV": -6.6, "upper_mark_eV": -0.7}}, "states_at_the_fermi_level_per_eV_per_atom": 0.52, "mean_states_per_eV_per_atom_in_ranges_from_the_fermi_level": {"−1.5 to 0 eV": 0.51, "−0.3 to 0 eV": 0.5, "0 to 0.3 eV": 0.57, "0 to 1.5 eV": 0.42}, "shares_at_the_fermi_level_percent": {"Pt 5d": 35, "Zr 4d": 33, "Ga 4p": 18, "Ga 4s": 3, "the rest": 11}, "states_at_the_fermi_level_per_eV_per_atom_of_its_element": {"Pt 5d": 0.37, "Zr 4d": 0.69, "Ga 4s": 0.061, "Ga 4p": 0.38}}, "structure": {"cell": {"a": 6.458}, "sites": [["Pt", "8c", 0.25, 0.25, 0.25], ["Zr", "4a", 0, 0, 0], ["Ga", "4b", 0.5, 0.5, 0.5]], "relaxed_in": "r²SCAN", "starting_structure": "a guess, made by putting other elements into a known structure and scaling its cell"}, "ground_state": {"method": "r²SCAN", "program": "our DFT code", "energy_above_hull_meV_per_atom": 194, "magnetic_order": "none"}, "notes_on_the_results": {"notes": ["Within 1.5 eV of the Fermi level the density of states, per eV and atom and averaged over about 0.1 eV, is highest (1.09) at −1.00 eV. It stays above half of that from −1.13 to −0.68 eV. Within 1.5 eV of the Fermi level it is lowest (0.075) at −1.40 eV.", "The remaining notes are on the crystal's structure and ground state.", "The crystal lies 194 meV per atom above another structure of this formula, one from our own calculations in space group P6_3/mmc."]}, "run_times": {"this_property": ["Our DFT code, r²SCAN single point with density of states (4 atoms, 10×10×10 k-mesh, 18×18×18 k-mesh for the density of states): 19 s on 4 vCPUs (Intel Xeon)."]}}